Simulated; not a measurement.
{"property": "ideal compressive strength", "host": "LiTaO3", "host_structure": "LiNbO3-type", "load": "compression along [1 0 -1 0]", "series": ["Ideal strengths of LiNbO3-type LiTaO3", "The ideal strength of LiNbO3-type crystals in compression along [1 0 -1 0]"], "definition": "The crystal is shortened along [1 0 -1 0], which is z, with its atoms and the other five stresses relaxed. The stress and strain along z count as positive in compression. The x axis is along [-1 2 -1 0]. The ideal strength is the first peak of the true stress against the engineering strain, along a path that keeps the cell's periodicity and the symmetry that the load leaves. It is an upper bound for a crystal with no defects, and real ones usually fail far below it.", "method": "r²SCAN, PBEsol and RPBE each relaxed the crystal and followed its own path, in VASP 6.6.1 (a patched build), in a cell of 10 atoms with 200 k-points and Gaussian smearing of 0.07 eV. All values are from plane waves to 600 eV and the PAW datasets Li_sv_GW, Ta_sv_GW and O_GW_new. Stresses were corrected for the basis's Pulay stress. An optimiser of ours relaxed whatever the load's symmetry leaves free, until what was left should change the stress by about 1% or 0.02 GPa, though a point, even the peak, can be some 6% high where the crystal is about to give way. The highest point was then nudged, within that symmetry, and relaxed again more tightly. A fall of under 2% or 0.03 GPa isn't counted as a peak. The peak is the highest calculated point, so its strain can be off by half a step, and its stress can be about 2% low. HSE06 is a single point at r²SCAN's peak, on 27 k-points. Its stress is the slope of its energy along that path, with r²SCAN's change to the finer mesh added, so it only estimates its own peak. The runs had no spin. r²SCAN's path was tested near its highest stress, and further back if it was unstable there. The test took the phonons by finite displacements (Phonopy), at the 2 wavevectors of a supercell of 20 atoms with 36 k-points, and long waves in every direction from the elastic constants under that stress. It misses instabilities at other wavevectors, and any that has healed by that strain. Wavevectors are in the conventional cell's reciprocal vectors. Gaps are those on the k-mesh. There is no spin–orbit coupling, zero-point motion or temperature.", "known_errors": "Values of this sort haven't been checked against measurements. In a sample of cases, a finer k-mesh with less smearing moved most peaks by under 1%, but several metals' by up to 7%. Where a curve pauses, the mesh can also decide whether that pause counts as the first peak, and so change the value severalfold. Single points in a second code, our DFT code, on the same structures gave most peak stresses within 2%, and all over 1 GPa within 6%. Where PBEsol's peak was estimated in the same way as HSE06's, as a test, it missed that functional's own by 1% at the median, but by over 10% in a few cases.", "doubts": ["Some of these results are doubtful; see the notes after them."], "peak_stress_GPa": {"r2SCAN": 55.3, "PBEsol": 48.9, "RPBE": 50.4, "HSE06": 56.5}, "agreement": "The methods span 7.6 GPa, or 14% of their mean size.", "strain_at_the_peak_percent": {"r2SCAN": 21.0, "PBEsol": 20.0, "RPBE": 21.0}, "how_the_path_ends": {"r2SCAN and PBEsol": "The stress passes through a smooth peak.", "RPBE": "The stress falls steeply or the crystal gives way between the peak and a strain of 21.5%."}, "earlier_instability": "In r²SCAN the path becomes unstable at about 17.6% strain and 48.5 GPa, which is 88% of its highest stress, by a long elastic wave that runs along about (0, 0.1, 1) in x, y and z and moves the atoms along (1, 0, 0). Beyond that the crystal would leave this path. It may fail there, or turn into a less symmetric form that carries more, which wasn't followed.", "peak_stress_over_modulus_under_this_load_r2SCAN": 0.257, "unstrained_crystal": {"space_group": "R3c (161)", "conventional_cell_to_which_the_indices_refer": {"r2SCAN": {"a_ang": 5.136, "c_ang": 13.798, "gamma": 120.0}, "PBEsol": {"a_ang": 5.143, "c_ang": 13.776, "gamma": 120.0}, "RPBE": {"a_ang": 5.247, "c_ang": 14.043, "gamma": 120.0}}, "modulus_under_this_load_from_the_elastic_constants_r2SCAN_GPa": 215, "the_same_from_a_parabola_through_the_path's_first_three_points_r2SCAN_GPa": 218, "structure_r2SCAN": {"cell_ang": [[0.0, 4.599, 2.965], [2.568, 4.599, -1.483], [-2.568, 4.599, -1.483]], "atoms_ang": ["Li 0.000 3.855 0.000", "Li 0.000 10.754 0.000", "Ta 0.000 -0.057 0.000", "Ta 0.000 6.842 0.000", "O -0.922 5.500 -1.274", "O -0.642 5.500 1.436", "O 1.565 5.500 -0.162", "O 0.642 7.799 -1.529", "O 1.003 7.799 1.321", "O -1.646 7.799 0.208"]}}, "path_r2SCAN": {"columns": ["strain_percent", "stress_GPa", "energy_meV_per_atom", "volume_change_percent", "strain_along_x_percent", "strain_along_y_percent", "the_Li–O_bond_that_stretches_most_ang", "gap_eV"], "rows": ["0.0 | 0.01 | 0.0 | 0.0 | 0.0 | 0.0 | 2.034 | 4.34", "0.8 | 1.78 | 0.5 | -0.5 | 0.1 | 0.2 | 2.033 | 4.33", "2.0 | 4.54 | 3.2 | -1.2 | 0.3 | 0.6 | 2.029 | 4.32", "4.0 | 9.38 | 12.5 | -2.4 | 0.6 | 1.1 | 2.024 | 4.29", "6.0 | 14.5 | 28.6 | -3.5 | 0.8 | 1.8 | 2.023 | 4.25", "8.0 | 19.7 | 51.7 | -4.6 | 1.1 | 2.5 | 2.025 | 4.21", "10.0 | 25.2 | 82.4 | -5.8 | 1.4 | 3.2 | 2.031 | 4.14", "12.0 | 31.2 | 121.2 | -7.1 | 1.6 | 3.9 | 2.039 | 4.03", "14.0 | 37.2 | 168.6 | -8.4 | 1.8 | 4.6 | 2.055 | 3.87", "16.0 | 43.5 | 225.2 | -9.7 | 2.0 | 5.4 | 2.082 | 3.66", "18.0 | 49.7 | 291.3 | -10.9 | 2.3 | 6.2 | 2.121 | 3.39", "20.0 | 55.0 | 366.5 | -12.2 | 2.5 | 7.1 | 2.189 | 3.08", "21.0 | 55.3 | 406.4 | -12.8 | 2.5 | 7.7 | 2.264 | 2.95", "21.5 | 55.0 | 426.3 | -13.2 | 2.4 | 7.9 | 2.274 | 2.82"]}, "tests_of_stability_r2SCAN": {"columns": ["strain_percent", "lowest_phonon", "stiffness_of_the_softest_long_wave_GPa"], "rows": ["12.0 | 2.10 THz at q = (0.5, 0, -1) | 40.8", "16.0 | 1.50 THz at q = (0.5, 0, -1) | 16.4", "18.0 | 0.47 THz at q = (0.5, 0, -1) | -4.2", "20.0 | 1.59i THz at q = (0.5, 0, -1) | -38.2"]}, "path_PBEsol_strain_percent_and_stress_GPa": "0.0 -0.02; 0.8 1.62; 2.0 4.15; 4.0 8.58; 6.0 13.2; 8.0 18.0; 10.0 23.1; 12.0 28.3; 14.0 33.8; 16.0 39.3; 18.0 45.1; 20.0 48.9; 21.0 48.9", "path_RPBE_strain_percent_and_stress_GPa": "0.0 0.03; 0.8 1.43; 2.0 3.78; 4.0 7.97; 6.0 12.4; 8.0 17.1; 10.0 22.0; 12.0 27.1; 14.0 32.4; 16.0 38.0; 18.0 43.6; 20.0 49.4; 20.5 49.5; 20.8 49.1; 21.0 50.4", "at_the_highest_stress_r2SCAN": {"space_group": "Cc (9)", "stresses_xx_yy_zz_yz_xz_xy_GPa_tension_positive": [-0.1, 0.02, -55.3, 0.04, 0.0, 0.0], "bonds_in_the_cell_with_their_lengths_unstrained_and_here_ang": ["2 Li–O: 2.03 to 2.26", "2 Ta–O: 2.07 to 2.16", "2 Ta–O: 2.07 to 2.13", "2 Ta–O: 1.92 to 1.94", "2 Ta–O: 1.92 to 1.89", "2 Ta–O: 2.07 to 2.01", "2 Ta–O: 1.92 to 1.86", "2 more sets", "2 Li–O: 2.03 to 1.83", "2 Li–O: 2.28 to 2.05", "2 Li–O: 2.28 to 1.92"], "structure": {"cell_ang": [[0.0, 4.952, 2.354], [2.633, 4.952, -1.16], [-2.633, 4.952, -1.16]], "atoms_ang": ["Li 0.062 4.451 -0.118", "Li -0.062 11.879 -0.101", "Ta 0.084 -0.129 0.239", "Ta -0.084 7.299 0.256", "O -1.077 5.988 -1.144", "O -0.836 5.635 1.095", "O 1.508 5.907 -0.022", "O 0.836 8.111 -1.242", "O 1.125 8.383 1.155", "O -1.555 8.464 0.033"]}}, "gaps_there_on_HSE06's_mesh_eV": {"HSE06": 3.99, "r2SCAN": 2.97}, "notes_on_the_results": {"doubts": ["In RPBE the structure changes abruptly, or the stress dips, just past 20.8% strain and 49.1 GPa, so its highest stress may be another form's."]}, "run_times": ["r²SCAN relaxation of the crystal, in VASP (10 atoms): 512 s on 32 vCPUs (AMD EPYC).", "r²SCAN relaxations along the path, in VASP, 2 runs (10 atoms): 743 to 1,475 s each on 32 vCPUs (AMD EPYC, Intel Xeon).", "HSE06 single point at the peak, in VASP (10 atoms): 526 s on 32 vCPUs (AMD EPYC).", "r²SCAN single point at the peak, in VASP (10 atoms): 29 s on 32 vCPUs (AMD EPYC).", "r²SCAN phonons and stiffness of the unstrained crystal, in VASP (20 atoms): 1,441 s on 32 vCPUs (AMD EPYC).", "r²SCAN phonons and stiffness of the strained crystal, in VASP, 4 runs (20 atoms): 2,032 to 3,395 s each on 32 vCPUs (AMD EPYC, Intel Xeon).", "PBEsol relaxation of the crystal, in VASP (10 atoms): 180 s on 32 vCPUs (AMD EPYC).", "PBEsol relaxations along the path, in VASP, 2 runs (10 atoms): 735 to 1,291 s each on 32 vCPUs (AMD EPYC).", "RPBE relaxation of the crystal, in VASP (10 atoms): 203 s on 32 vCPUs (AMD EPYC).", "RPBE relaxations along the path, in VASP, 4 runs (10 atoms): 50 to 1,849 s each on 32 vCPUs (AMD EPYC)."]}